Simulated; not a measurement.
{"series": "Reactions of SiH(CH3)3 in the gas: exchange at Si–H", "what_changes": "the other molecule", "about": "These values are gathered from the members' own records, and the series may have further members that aren't given here. A pair of members is compared in the methods that have both. The methods disagree on it if two put it in opposite orders, each by more than any stated margin, and it's otherwise too close to tell if one is within that margin. Signs are counted likewise. A percentage is null where the mean size is within the margin. Agreement between methods doesn't show that they're right.", "quantities": [{"quantity": "the reaction's enthalpy at 298 K, in kJ/mol", "methods_and_checks": ["Single points in def2-TZVPD in PySCF, on ωB97X-D3(BJ) structures (or in a few cases ωB97X-V's) that the learned potential OrbMol-v2 proposed, with harmonic thermal terms. Each is one reaction of free molecules in the gas, which was listed by rule, and the pair may react faster in another way. Against measurements on small molecules, ωB97M-V missed three of our five marks. Its reaction enthalpies are off by 7 kJ/mol on average (8%) in 27 cases with no transition metal, which passed, and by 20 (24%) in 14 with one, which missed. Its 16 rates of abstraction are off threefold on average, which passed. Its 12 other rates are off twentyfold, and their changes between like cases by 106%, which missed. The worst are its only two of transition metals: Ti(NMe2)4 with NH3 is ten million times too slow, for no known reason, and Fe(CO)4 with H2, which changes spin, 20,000 times too fast. Its 20 activation energies are off by 7 kJ/mol (42%), which missed. In that order CCSD(T), which lacks that Ti case, is off by 6%, 16%, elevenfold, eightfold and 21%. Four more cases have no calculated rate. Nearly all the rates are of silanes and germanes, and none is of Mo, W, Ru, Rh or Ir, nor of an exchange between centres, a silylation, an addition to an oxo or a transfer of O."], "members": [{"member": "SiH(CH3)3 + Al(CH3)3 → Si(CH3)4 + AlH(CH3)2", "ωB97M-V": -3.1, "PW6B95-D3(BJ)": -0.9, "PBE0-D3(BJ)": -2.4, "r²SCAN-D4": -1.2}, {"member": "SiH(CH3)3 + CH3C(O)OH → Si(CH3)3(OC(CH3)(O)) + H2", "ωB97M-V": -98.4, "PW6B95-D3(BJ)": -95.8, "PBE0-D3(BJ)": -88.7, "r²SCAN-D4": -100.4}, {"member": "SiH(CH3)3 + CH3CH2OH → Si(CH3)3(OCH2CH3) + H2", "ωB97M-V": -99.3, "PW6B95-D3(BJ)": -96.3, "PBE0-D3(BJ)": -90.4, "r²SCAN-D4": -102.5}, {"member": "SiH(CH3)3 + CH3OH → Si(CH3)3(OCH3) + H2", "ωB97M-V": -98.6, "PW6B95-D3(BJ)": -95.7, "PBE0-D3(BJ)": -89.7, "r²SCAN-D4": -102.0}, {"member": "SiH(CH3)3 + CH3SH → Si(CH3)3(SCH3) + H2", "ωB97M-V": -52.9, "PW6B95-D3(BJ)": -53.9, "PBE0-D3(BJ)": -55.5, "r²SCAN-D4": -58.4}, {"member": "SiH(CH3)3 + HBr → SiBr(CH3)3 + H2", "ωB97M-V": -99.6, "PW6B95-D3(BJ)": -99.8, "PBE0-D3(BJ)": -99.5, "r²SCAN-D4": -103.5}, {"member": "SiH(CH3)3 + HCOOH → Si(CH3)3(OCHO) + H2", "ωB97M-V": -99.2, "PW6B95-D3(BJ)": -96.9, "PBE0-D3(BJ)": -90.0, "r²SCAN-D4": -101.6}, {"member": "SiH(CH3)3 + HCl → SiCl(CH3)3 + H2", "ωB97M-V": -103.6, "PW6B95-D3(BJ)": -103.5, "PBE0-D3(BJ)": -101.6, "r²SCAN-D4": -108.1}, {"member": "SiH(CH3)3 + HI → SiI(CH3)3 + H2", "ωB97M-V": -86.0, "PW6B95-D3(BJ)": -88.0, "PBE0-D3(BJ)": -89.6, "r²SCAN-D4": -90.6}, {"member": "SiH(CH3)3 + N2H4 → Si(CH3)3(NHNH2) + H2", "ωB97M-V": -50.7, "PW6B95-D3(BJ)": -47.0, "PBE0-D3(BJ)": -44.8, "r²SCAN-D4": -52.7}, {"member": "SiH(CH3)3 + PH3 → CH3Si(CH3)2PH2 + H2", "ωB97M-V": -8.2, "PW6B95-D3(BJ)": -11.3, "PBE0-D3(BJ)": -16.4, "r²SCAN-D4": -16.5}, {"member": "SiH(CH3)3 + Si2H6 → CH3Si(CH3)2SiH3 + SiH4", "ωB97M-V": 2.9, "PW6B95-D3(BJ)": 3.1, "PBE0-D3(BJ)": 2.5, "r²SCAN-D4": 3.5}, {"member": "SiH(CH3)3 + SiH2Cl2 → SiCl(CH3)3 + SiH3Cl", "ωB97M-V": -21.4, "PW6B95-D3(BJ)": -19.8, "PBE0-D3(BJ)": -20.7, "r²SCAN-D4": -20.4}, {"member": "SiH(CH3)3 + SiH4 → CH3Si(CH3)2SiH3 + H2", "ωB97M-V": 21.2, "PW6B95-D3(BJ)": 13.9, "PBE0-D3(BJ)": 7.2, "r²SCAN-D4": 10.1}, {"member": "SiH(CH3)3 + Zn(C2H5)2 → Si(CH2CH3)(CH3)3 + ZnH(C2H5)", "ωB97M-V": -30.8, "PW6B95-D3(BJ)": -25.2, "PBE0-D3(BJ)": -27.6, "r²SCAN-D4": -26.6}], "agreement": {"margin": 4.0, "all methods": {"on_each_member's_sign": {"agree": 13, "disagree": 0, "too_close_to_tell": 2}, "on_each_pair's_order": {"agree": 87, "disagree": 0, "too_close_to_tell": 18}}, "PW6B95-D3(BJ) against ωB97M-V": {"on_each_member's_sign": {"agree": 13, "disagree": 0, "too_close_to_tell": 2}, "on_each_pair's_order": {"agree": 92, "disagree": 0, "too_close_to_tell": 13}, "mean_difference": 0.707, "mean_absolute_difference_as_percent_of_the_mean_size": 4.3, "mean_absolute_difference_in_changes_between_members_as_percent_of_their_mean_size": 6.8}, "PBE0-D3(BJ) against ωB97M-V": {"on_each_member's_sign": {"agree": 13, "disagree": 0, "too_close_to_tell": 2}, "on_each_pair's_order": {"agree": 89, "disagree": 0, "too_close_to_tell": 16}, "mean_difference": 1.37, "mean_absolute_difference_as_percent_of_the_mean_size": 8.9, "mean_absolute_difference_in_changes_between_members_as_percent_of_their_mean_size": 14.8}, "r²SCAN-D4 against ωB97M-V": {"on_each_member's_sign": {"agree": 13, "disagree": 0, "too_close_to_tell": 2}, "on_each_pair's_order": {"agree": 92, "disagree": 0, "too_close_to_tell": 13}, "mean_difference": -2.88, "mean_absolute_difference_as_percent_of_the_mean_size": 6.7, "mean_absolute_difference_in_changes_between_members_as_percent_of_their_mean_size": 8.5}}}, {"quantity": "the enthalpy of the fastest path's highest saddle over the free reactants at 298 K, in kJ/mol", "methods_and_checks": ["Single points in def2-TZVPD in PySCF, on ωB97X-D3(BJ) structures (or in a few cases ωB97X-V's) that the learned potential OrbMol-v2 proposed, with harmonic thermal terms. Each is one reaction of free molecules in the gas, which was listed by rule, and the pair may react faster in another way. Against measurements on small molecules, ωB97M-V missed three of our five marks. Its reaction enthalpies are off by 7 kJ/mol on average (8%) in 27 cases with no transition metal, which passed, and by 20 (24%) in 14 with one, which missed. Its 16 rates of abstraction are off threefold on average, which passed. Its 12 other rates are off twentyfold, and their changes between like cases by 106%, which missed. The worst are its only two of transition metals: Ti(NMe2)4 with NH3 is ten million times too slow, for no known reason, and Fe(CO)4 with H2, which changes spin, 20,000 times too fast. Its 20 activation energies are off by 7 kJ/mol (42%), which missed. In that order CCSD(T), which lacks that Ti case, is off by 6%, 16%, elevenfold, eightfold and 21%. Four more cases have no calculated rate. Nearly all the rates are of silanes and germanes, and none is of Mo, W, Ru, Rh or Ir, nor of an exchange between centres, a silylation, an addition to an oxo or a transfer of O."], "members": [{"member": "SiH(CH3)3 + Al(CH3)3 → Si(CH3)4 + AlH(CH3)2", "ωB97M-V": 90.9, "PW6B95-D3(BJ)": 83.2, "PBE0-D3(BJ)": 78.9, "r²SCAN-D4": 78.9}, {"member": "SiH(CH3)3 + CH3C(O)OH → Si(CH3)3(OC(CH3)(O)) + H2", "ωB97M-V": 108.3, "PW6B95-D3(BJ)": 107.2, "PBE0-D3(BJ)": 99.3, "r²SCAN-D4": 88.2}, {"member": "SiH(CH3)3 + CH3CH2OH → Si(CH3)3(OCH2CH3) + H2", "ωB97M-V": 136.8, "PW6B95-D3(BJ)": 139.9, "PBE0-D3(BJ)": 132.3, "r²SCAN-D4": 126.2}, {"member": "SiH(CH3)3 + CH3OH → Si(CH3)3(OCH3) + H2", "ωB97M-V": 137.1, "PW6B95-D3(BJ)": 140.2, "PBE0-D3(BJ)": 132.9, "r²SCAN-D4": 126.4}, {"member": "SiH(CH3)3 + CH3SH → Si(CH3)3(SCH3) + H2", "ωB97M-V": 184.2, "PW6B95-D3(BJ)": 176.0, "PBE0-D3(BJ)": 163.3, "r²SCAN-D4": 159.2}, {"member": "SiH(CH3)3 + HBr → SiBr(CH3)3 + H2", "ωB97M-V": 115.3, "PW6B95-D3(BJ)": 109.4, "PBE0-D3(BJ)": 101.9, "r²SCAN-D4": 99.7}, {"member": "SiH(CH3)3 + HCOOH → Si(CH3)3(OCHO) + H2", "ωB97M-V": 112.4, "PW6B95-D3(BJ)": 110.7, "PBE0-D3(BJ)": 103.5, "r²SCAN-D4": 92.3}, {"member": "SiH(CH3)3 + HCl → SiCl(CH3)3 + H2", "ωB97M-V": 123.5, "PW6B95-D3(BJ)": 118.6, "PBE0-D3(BJ)": 111.5, "r²SCAN-D4": 106.7}, {"member": "SiH(CH3)3 + HI → SiI(CH3)3 + H2", "ωB97M-V": 118.7, "PW6B95-D3(BJ)": 111.2, "PBE0-D3(BJ)": 102.6, "r²SCAN-D4": 103.5}, {"member": "SiH(CH3)3 + N2H4 → Si(CH3)3(NHNH2) + H2", "ωB97M-V": 161.2, "PW6B95-D3(BJ)": 164.2, "PBE0-D3(BJ)": 151.5, "r²SCAN-D4": 148.5}, {"member": "SiH(CH3)3 + PH3 → CH3Si(CH3)2PH2 + H2", "ωB97M-V": 257.4, "PW6B95-D3(BJ)": 242.8, "PBE0-D3(BJ)": 224.7, "r²SCAN-D4": 224.7}, {"member": "SiH(CH3)3 + Si2H6 → CH3Si(CH3)2SiH3 + SiH4", "ωB97M-V": 264.5, "PW6B95-D3(BJ)": 248.3, "PBE0-D3(BJ)": 242.9, "r²SCAN-D4": 248.3}, {"member": "SiH(CH3)3 + SiH2Cl2 → SiCl(CH3)3 + SiH3Cl", "ωB97M-V": 142.2, "PW6B95-D3(BJ)": 134.2, "PBE0-D3(BJ)": 130.5, "r²SCAN-D4": 135.0}, {"member": "SiH(CH3)3 + SiH4 → CH3Si(CH3)2SiH3 + H2", "ωB97M-V": 305.0, "PW6B95-D3(BJ)": 287.2, "PBE0-D3(BJ)": 275.4, "r²SCAN-D4": 274.8}, {"member": "SiH(CH3)3 + Zn(C2H5)2 → Si(CH2CH3)(CH3)3 + ZnH(C2H5)", "ωB97M-V": 138.7, "PW6B95-D3(BJ)": 135.6, "PBE0-D3(BJ)": 131.1, "r²SCAN-D4": 125.8}], "agreement": {"margin": 4.0, "all methods": {"on_each_member's_sign": {"agree": 15, "disagree": 0}, "on_each_pair's_order": {"agree": 92, "disagree": 2, "too_close_to_tell": 11}}, "PW6B95-D3(BJ) against ωB97M-V": {"on_each_member's_sign": {"agree": 15, "disagree": 0}, "on_each_pair's_order": {"agree": 93, "disagree": 2, "too_close_to_tell": 10}, "mean_difference": -5.83, "mean_absolute_difference_as_percent_of_the_mean_size": 4.4, "mean_absolute_difference_in_changes_between_members_as_percent_of_their_mean_size": 11.4}, "PBE0-D3(BJ) against ωB97M-V": {"on_each_member's_sign": {"agree": 15, "disagree": 0}, "on_each_pair's_order": {"agree": 94, "disagree": 0, "too_close_to_tell": 11}, "mean_difference": -14.3, "mean_absolute_difference_as_percent_of_the_mean_size": 8.9, "mean_absolute_difference_in_changes_between_members_as_percent_of_their_mean_size": 13.8}, "r²SCAN-D4 against ωB97M-V": {"on_each_member's_sign": {"agree": 15, "disagree": 0}, "on_each_pair's_order": {"agree": 98, "disagree": 0, "too_close_to_tell": 7}, "mean_difference": -17.2, "mean_absolute_difference_as_percent_of_the_mean_size": 10.8, "mean_absolute_difference_in_changes_between_members_as_percent_of_their_mean_size": 12.0}}}]}